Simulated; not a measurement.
{"subject": "Segregation of Ta to the Σ5 (310)[001] symmetric tilt boundary of Cu (fcc)", "series": ["Guests at the Σ5 (310)[001] symmetric tilt boundary of Cu (fcc), in which the guest changes", "Ta at the grain boundaries of Cu (fcc), in which the boundary changes", "Ta at the Σ5 (310)[001] symmetric tilt boundary of fcc metals, in which the host changes"], "method": "Plane-wave PAW r²SCAN, at a cutoff of 450 eV, with no spin–orbit coupling, zero-point energy or entropy. The periodic cell has 160 sites and one guest for every 0.81 nm² of the boundary, 9.1 Å from its images. Its size is fixed, and its second boundary, whose atoms are held, is 11.6 Å away. The learned potential PET-MAD proposed forms at the boundary from 22 starts. r²SCAN relaxed 7 of those forms, mostly the likeliest to be lowest. The perfect crystal, in a cell of 108 sites, was searched likewise. The starts had the guest both on sites and in holes, and an atom that it replaces goes to the perfect crystal. A guest beside a vacancy wasn't tried, and a large one may lie lower there. Relaxations ran to 0.015 eV/Å, looser than the program's default, on 4 k-points with a Gaussian smearing of 0.25 eV. Each energy is a single point on 32 k-points, at a smearing of 0.15 eV, with a search for lower electronic states, extrapolated to no smearing. In those the program solves a few k-points and interpolates to the rest, which isn't its default, and the search's trials take a coarser mesh. The other cells' meshes are about as dense. The other methods are such single points on r²SCAN's lowest structures, scaled to their own volume of Cu: PBEsol (360 eV, lengths × 0.9964) and RPBE (360 eV, lengths × 1.0269). Neighbours are an element's atoms up to 1.25 times as far as its nearest. A segregation energy is a form's energy less that of the guest's lowest form in the perfect crystal, so a negative one means that the boundary binds it. Whether the guest would dissolve or precipitate isn't tested.", "known_errors": "In our tests on 14 cases in metals, twice the area moved the lowest segregation energy by 0.04 eV on average (6% of the mean size, and at most 0.20 eV), and the change in the work of separation by 0.05 eV on average (5% of the mean size, and at most 0.39 eV). Harder searches on other potentials found a form over 0.05 eV lower, in the bulk or at the boundary, in none of 40 random cases, and on the faces in 1 of 40.", "lab_check": "This sort missed its lab check, of segregation energies in metals. Differences between guests' enthalpies in one metal were off by 0.43 eV, or 139% of their measured size. The median of three of our higher-energy boundaries stood for a polycrystal. Ours is the lowest site's energy at 0 K, while a measurement is made hot, and averages over many sites.", "clean_boundary": {"method": "r²SCAN", "crystal": "fcc", "sigma": 5, "disorientation_deg": 36.87, "energy_J_m2": 0.972, "excess_volume_A": 0.33, "work_of_separation_J_m2": 2.82, "roomiest_hole_radius_A": 2.03, "roomiest_hole_radius_in_the_bulk_A": 1.79, "repeat_in_coincidence_cells": 1, "found_by": "A search of 1,189 trials on interatomic potentials, ranked by the learned PET-MAD, varied the grains' slide, the boundary's number of atoms and its repeat, at the crystal's composition. r²SCAN relaxed the lowest candidates, and this is the lowest of those that ended soundly, or the simplest that ties with it."}, "in_the_perfect_crystal": [{"form": "in place of Cu", "r²SCAN": {"site_without_the_guest": {"neighbours": "12 Cu at a mean 2.53 Å", "Voronoi_volume_A3": 11.4}, "guest_to_neighbours_A": {"Cu": [2.59, 2.59, 2.59, 2.59, 2.59, 2.59, 2.59, 2.59, 2.59, 2.59, 2.59, 2.59]}, "guest_Voronoi_volume_A3": 12.3, "largest_move_of_the_host_A": 0.06, "guest_Bader_charge_e": 1.18, "guest_Hirshfeld_moment_muB": 0.0}, "PBEsol": {"guest_Hirshfeld_moment_muB": 0.0}, "RPBE": {"guest_Hirshfeld_moment_muB": 0.0}}], "at_the_boundary": [{"form": "in place of Cu, on the plane (the roomiest site)", "such_places_per_nm2": 4.95, "r²SCAN": {"site_without_the_guest": {"neighbours": "14 Cu at a mean 2.75 Å", "Voronoi_volume_A3": 14.1}, "guest_to_neighbours_A": {"Cu": [2.66, 2.66, 2.69, 2.69, 2.69, 2.7, 2.82, 2.83, 2.83, 2.83, 2.84, 2.84, 2.87, 2.87]}, "guest_Voronoi_volume_A3": 14.7, "largest_move_of_the_host_A": 0.08, "guest_Bader_charge_e": 1.29, "guest_Hirshfeld_moment_muB": 0.0, "segregation_energy_eV": -1.1}, "PBEsol": {"guest_Hirshfeld_moment_muB": 0.0}, "RPBE": {"guest_Hirshfeld_moment_muB": 0.0}}, {"form": "in place of Cu, 2.1 Å from the plane", "such_places_per_nm2": 9.89, "r²SCAN": {"site_without_the_guest": {"neighbours": "12 Cu at a mean 2.56 Å", "Voronoi_volume_A3": 11.8}, "guest_to_neighbours_A": {"Cu": [2.51, 2.53, 2.59, 2.59, 2.6, 2.6, 2.62, 2.62, 2.65, 2.67, 2.77, 2.78]}, "guest_Voronoi_volume_A3": 12.8, "largest_move_of_the_host_A": 0.15, "guest_Bader_charge_e": 1.18, "guest_Hirshfeld_moment_muB": 0.0, "segregation_energy_eV": -0.36}}, {"form": "in place of Cu, 1.6 Å from the plane", "such_places_per_nm2": 9.89, "r²SCAN": {"site_without_the_guest": {"neighbours": "11 Cu at a mean 2.54 Å", "Voronoi_volume_A3": 12.2}, "guest_to_neighbours_A": {"Cu": [2.51, 2.52, 2.58, 2.58, 2.62, 2.67, 2.67, 2.71, 2.71, 2.76, 2.81, 2.86]}, "guest_Voronoi_volume_A3": 13.5, "largest_move_of_the_host_A": 0.23, "guest_Bader_charge_e": 1.25, "guest_Hirshfeld_moment_muB": 0.0, "segregation_energy_eV": -0.35}}, {"form": "in place of Cu, 2.7 Å from the plane", "such_places_per_nm2": 9.89, "r²SCAN": {"site_without_the_guest": {"neighbours": "12 Cu at a mean 2.55 Å", "Voronoi_volume_A3": 11.6}, "guest_to_neighbours_A": {"Cu": [2.53, 2.53, 2.57, 2.57, 2.59, 2.6, 2.62, 2.62, 2.62, 2.62, 2.65, 2.79]}, "guest_Voronoi_volume_A3": 12.5, "largest_move_of_the_host_A": 0.15, "guest_Bader_charge_e": 1.17, "guest_Hirshfeld_moment_muB": 0.0, "segregation_energy_eV": -0.26}}, {"form": "in place of Cu, 3.3 Å from the plane", "such_places_per_nm2": 9.89, "r²SCAN": {"site_without_the_guest": {"neighbours": "12 Cu at a mean 2.53 Å", "Voronoi_volume_A3": 11.4}, "guest_to_neighbours_A": {"Cu": [2.54, 2.58, 2.58, 2.6, 2.6, 2.6, 2.6, 2.61, 2.61, 2.61, 2.61, 2.61]}, "guest_Voronoi_volume_A3": 12.3, "largest_move_of_the_host_A": 0.15, "guest_Bader_charge_e": 1.19, "guest_Hirshfeld_moment_muB": 0.0, "segregation_energy_eV": -0.14}}, {"form": "in place of Cu, 1.1 Å from the plane", "such_places_per_nm2": 9.89, "r²SCAN": {"site_without_the_guest": {"neighbours": "10 Cu at a mean 2.49 Å", "Voronoi_volume_A3": 11.9}, "guest_to_neighbours_A": {"Cu": [2.37, 2.57, 2.58, 2.58, 2.59, 2.59, 2.61, 2.62, 2.73, 2.73]}, "guest_Voronoi_volume_A3": 13.6, "largest_move_of_the_host_A": 0.34, "guest_Bader_charge_e": 1.15, "guest_Hirshfeld_moment_muB": 0.0, "segregation_energy_eV": 0.12}}, {"form": "in place of Cu, on the plane (the tightest site)", "such_places_per_nm2": 4.95, "r²SCAN": {"site_without_the_guest": {"neighbours": "10 Cu at a mean 2.47 Å", "Voronoi_volume_A3": 11.4}, "guest_to_neighbours_A": {"Cu": [2.52, 2.52, 2.52, 2.53, 2.56, 2.57, 2.62, 2.62, 2.63, 2.67]}, "guest_Voronoi_volume_A3": 13.0, "largest_move_of_the_host_A": 0.23, "guest_Bader_charge_e": 1.1, "guest_Hirshfeld_moment_muB": 0.0, "segregation_energy_eV": 0.41}}], "lowest_form": {"segregation_energy_eV": {"r²SCAN": -1.1, "PBEsol": -1.1, "RPBE": -0.82}, "agreement": "The methods agree on the sign. In r²SCAN, PBEsol and RPBE the boundary binds the guest. They span 0.28 eV, or 25% of the largest."}, "cohesion": {"method": "The cell is parted at the weakest cut that was found for the clean boundary (others may be as weak) by 13 Å of vacuum, with a dipole correction, and relaxed. The change in the work of separation is the guest's energy on the faces less that in its lowest form at the boundary (Rice and Wang's measure), so a positive one strengthens it and a negative one embrittles it. This is ideal brittle parting, with no plasticity, and it matters only as far as the guest gathers there. r²SCAN relaxed 4 of the potential's forms on the faces.", "lab_check": "This sort passed its lab check, of the sign of a guest's effect on cohesion in metals. Most of those measurements are loose, and the size of the change is unchecked.", "with_the_guest_in_its_lowest_form_on_or_just_under_either_face": {"form": "in place of Cu, 2.0 Å beneath the outermost plane of a face", "r²SCAN": {"site_without_the_guest": {"neighbours": "12 Cu at a mean 2.52 Å", "Voronoi_volume_A3": 11.2}, "guest_to_neighbours_A": {"Cu": [2.48, 2.55, 2.55, 2.59, 2.59, 2.59, 2.6, 2.61, 2.61, 2.62, 2.62, 2.63]}, "guest_Voronoi_volume_A3": 12.2, "largest_move_of_the_host_A": 0.17, "guest_Bader_charge_e": 1.2, "guest_Hirshfeld_moment_muB": 0.0, "change_in_work_function_eV": -0.07, "segregation_energy_eV": -0.34}, "PBEsol": {"guest_Hirshfeld_moment_muB": 0.0}, "RPBE": {"guest_Hirshfeld_moment_muB": 0.0}, "change_in_work_of_separation_eV_per_guest": {"r²SCAN": 0.76, "PBEsol": 0.77, "RPBE": 0.5}, "at_this_coverage": {"r²SCAN": {"J_m2": 0.15, "percent_of_the_clean_work": 5.3}}, "agreement": "The methods agree on the sign. In r²SCAN, PBEsol and RPBE it raises the work of separation of the boundary. They span 0.27 eV, or 35% of the largest."}, "with_the_guest_left_where_that_cut_finds_it": {"form": "in place of Cu, 0.4 Å beneath the outermost plane of a face, though open to the vacuum", "r²SCAN": {"site_without_the_guest": {"neighbours": "8 Cu at a mean 2.49 Å"}, "guest_to_neighbours_A": {"Cu": [2.56, 2.56, 2.57, 2.59, 2.59, 2.59, 2.59, 2.64]}, "largest_move_of_the_host_A": 0.12, "guest_Bader_charge_e": 1.01, "guest_Hirshfeld_moment_muB": 0.62, "change_in_work_function_eV": 0.0, "segregation_energy_eV": 0.75}, "PBEsol": {"guest_Hirshfeld_moment_muB": 0.0}, "RPBE": {"guest_Hirshfeld_moment_muB": 0.37}, "change_in_work_of_separation_eV_per_guest": {"r²SCAN": 1.85, "PBEsol": 1.84, "RPBE": 1.76}, "at_this_coverage": {"r²SCAN": {"J_m2": 0.37, "percent_of_the_clean_work": 13.0}}, "agreement": "The methods agree on the sign. In r²SCAN, PBEsol and RPBE it raises the work of this parting, which isn't the easiest. They span 0.09 eV, or 5% of the largest."}}, "structure": {"about": "The lowest form at the boundary, relaxed in r²SCAN, in Å, from the guest outwards. The boundary is normal to z.", "cell": [[7.151, 5.654, 0.0], [-7.151, 5.654, 0.0], [0.0, 0.0, 23.268]], "atoms": "Ta 0.00 0.00 0.00; Cu -1.83 -1.92 0.00; Cu 1.83 -1.93 0.00; Cu 1.83 1.60 -1.16; Cu 1.84 1.60 1.16; Cu -1.84 1.59 -1.16; Cu -1.84 1.60 1.16; Cu 1.77 -0.66 2.09; Cu -1.78 -0.66 2.09; Cu 1.78 -0.66 -2.10; Cu -1.79 -0.66 -2.10; Cu 0.00 -2.39 1.54; Cu 0.00 -2.38 -1.55; Cu 0.00 1.01 2.69; Cu 0.00 1.00 -2.69; Cu 3.53 -0.02 -0.01; Cu -3.54 -0.02 0.00; Cu 0.00 3.28 1.53; Cu 0.00 3.28 -1.53; Cu 0.00 -1.25 3.82; Cu -0.01 -1.25 -3.83; Cu 1.83 3.82 0.00; Cu -1.84 3.82 0.00; Cu 3.56 -2.36 1.61; Cu -3.57 -2.36 1.61; Cu 3.56 -2.36 -1.62; Cu -3.57 -2.36 -1.61; Cu 3.58 0.99 2.74; Cu 3.58 0.99 -2.74; Cu -3.58 0.99 2.73; Cu -3.58 0.99 -2.74; Cu 1.78 2.73 3.31; Cu 1.78 2.73 -3.31; Cu -1.81 -4.13 -1.15; Cu -1.79 2.73 -3.31; Cu -1.79 2.73 3.31; Cu 1.80 -4.13 1.15; Cu 1.80 -4.13 -1.16; Cu -1.81 -4.13 1.15; Cu 1.77 -2.93 3.29; Cu -1.78 -2.93 3.29; Cu 1.78 -2.93 -3.30; Cu -1.78 -2.93 -3.30; Cu 1.78 0.44 4.39; Cu 1.78 0.44 -4.40; Cu -1.79 0.44 4.40; Cu -1.79 0.44 -4.40; Cu 3.57 -1.25 3.85; Cu 3.57 -1.25 -3.85; Cu -3.58 -1.25 3.85; Cu 0.00 -4.68 2.71; Cu 0.00 -4.67 -2.71; Cu -3.58 -1.25 -3.85; Cu 0.00 2.14 4.98; Cu -0.01 2.14 -4.99; Cu -0.01 5.62 -0.01; Cu 5.36 -0.68 -2.12; Cu 5.37 -0.69 2.12; Cu -5.37 -0.69 2.12; Cu -5.37 -0.69 -2.12; Cu 0.00 4.39 3.84; Cu -0.01 4.39 -3.84; Cu 0.00 -3.51 4.97; Cu -0.01 -3.51 -4.98; Cu 1.78 -1.81 5.54; Cu -0.01 -0.13 6.09; Cu 1.78 -1.81 -5.54; Cu -1.79 -1.81 5.54; Cu -0.01 -0.13 -6.10; Cu -1.79 -1.81 -5.54; Cu 3.57 2.14 4.98; Cu 3.57 2.14 -4.99; Cu -3.58 2.14 4.98; Cu -3.58 2.14 -4.99; Cu 5.36 0.44 4.40; Cu 5.36 0.44 -4.41; Cu -5.37 0.44 4.40; Cu -5.37 0.44 -4.41; Cu 1.78 3.84 5.55; Cu 1.78 3.84 -5.56; Cu -1.79 3.84 5.56; Cu -1.79 3.84 -5.56; Cu 3.57 -0.13 6.10; Cu 3.57 -0.13 -6.10; Cu -3.58 -0.13 6.10; Cu 1.78 1.57 6.66; Cu -3.58 -0.13 -6.10; Cu -1.79 1.57 6.66; Cu 1.78 1.57 -6.67; Cu -1.80 1.57 -6.67; Cu -0.01 -2.38 7.25; Cu -0.01 -2.38 -7.25; Cu -0.01 3.27 7.26; Cu -0.01 3.27 -7.26; Cu 1.78 -4.08 6.67; Cu 1.78 -4.08 -6.67; Cu -1.79 -4.08 6.67; Cu -1.79 -4.08 -6.67; Cu 1.78 -0.69 7.81; Cu 1.78 -0.69 -7.81; Cu -1.79 -0.69 7.81; Cu -1.79 -0.69 -7.81; Cu 0.00 5.53 6.10; Cu -0.01 5.53 -6.10; Cu -0.01 0.99 8.34; Cu -0.01 0.99 -8.34; Cu 3.57 -2.38 7.25; Cu 3.57 -2.38 -7.25; Cu -3.58 -2.38 7.24; Cu -3.58 -2.38 -7.25; Cu 3.57 0.99 8.34; Cu 3.57 0.99 -8.35; Cu -3.58 0.99 8.34; Cu -3.58 0.99 -8.35; Cu 5.36 -0.69 7.81; Cu 5.36 -0.69 -7.81; Cu -5.37 -0.69 7.81; Cu -5.37 -0.69 -7.81; Cu 1.78 2.73 8.93; Cu -1.80 2.73 8.93; Cu 1.78 2.73 -8.93; Cu -1.80 2.73 -8.93; Cu -0.01 -4.67 8.35; Cu -0.01 -4.67 -8.35; Cu 1.78 -2.93 8.93; Cu 1.78 -2.93 -8.93; Cu -1.80 -2.93 8.93; Cu -1.79 -2.93 -8.93; Cu -0.01 -1.26 9.53; Cu -0.01 -1.26 -9.54; Cu 1.78 0.44 10.07; Cu 1.78 0.44 -10.07; Cu -1.80 0.44 10.07; Cu -1.80 0.44 -10.07; Cu 3.57 -1.27 9.54; Cu 3.57 -1.27 -9.54; Cu -3.58 -1.26 9.54; Cu -3.58 -1.27 -9.54; Cu -0.01 4.39 9.54; Cu -0.01 4.39 -9.54; Cu -0.01 2.16 10.49; Cu -0.01 2.16 -10.49; Cu -0.01 -3.49 10.49; Cu -0.01 -3.49 -10.49; Cu 3.57 2.16 10.49; Cu 3.57 2.16 -10.49; Cu -3.58 2.16 10.49; Cu -3.58 2.16 -10.49; Cu 5.36 0.44 10.07; Cu 5.36 0.44 -10.07; Cu -5.37 0.44 10.07; Cu -5.37 0.44 -10.07; Cu -0.01 -0.07 11.63; Cu 1.78 -1.91 11.63; Cu -1.80 -1.91 11.63; Cu 3.57 -0.07 11.63; Cu -3.58 -0.07 11.63; Cu 1.78 3.74 11.63; Cu -1.80 3.74 11.63; Cu -0.01 5.58 11.63"}, "run_times": ["relaxations with the learned potential PET-MAD, which propose the guest's sites, 3 runs (108 to 160 atoms): 130 to 387 s each on 16 vCPUs (AMD EPYC).", "r²SCAN relaxation, 6 runs (108 to 160 atoms): 95 to 391 s each on 8 vCPUs (AMD EPYC).", "r²SCAN single point, with a search for lower electronic states, in the DFT code, 2 runs (108 atoms): 354 to 634 s each on 16 vCPUs (AMD EPYC).", "PBEsol stresses of the perfect crystal, for its lattice, in the DFT code (1 atoms): 4 s on 16 vCPUs (AMD EPYC).", "PBEsol single point, with a search for lower electronic states, in the DFT code, 2 runs (108 atoms): 319 to 618 s each on 8 vCPUs (AMD EPYC).", "RPBE stresses of the perfect crystal, for its lattice, in the DFT code (1 atoms): 5 s on 16 vCPUs (AMD EPYC).", "RPBE single point, with a search for lower electronic states, in the DFT code, 2 runs (108 atoms): 466 to 627 s each on 8 vCPUs (AMD EPYC).", "r²SCAN relaxation, 7 runs (160 atoms): 13 to 27 s each on one H200.", "r²SCAN relaxation, 5 runs (160 atoms): 18 to 26 s each on one H100.", "r²SCAN single point, with a search for lower electronic states, in the DFT code, 10 runs (160 atoms): 36 to 87 s each on one H200.", "r²SCAN single point, with a search for lower electronic states, in the DFT code, 2 runs (160 atoms): 36 to 61 s each on one H100.", "PBEsol single point, with a search for lower electronic states, in the DFT code, 4 runs (160 atoms): 26 to 49 s each on one H100.", "RPBE single point, with a search for lower electronic states, in the DFT code, 3 runs (160 atoms): 26 to 35 s each on one H200.", "r²SCAN relaxation (160 atoms): 147 s on 16 vCPUs (AMD EPYC).", "PBEsol single point, with a search for lower electronic states, in the DFT code (160 atoms): 970 s on 16 vCPUs (AMD EPYC).", "RPBE single point, with a search for lower electronic states, in the DFT code (160 atoms): 917 s on 16 vCPUs (AMD EPYC).", "RPBE single point, with a search for lower electronic states, in the DFT code (160 atoms): 70 s on one H100."]}